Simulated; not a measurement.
{"film": "amorphous In–Ga–Zn oxide (In:Ga:Zn = 2:1:2)", "defect": "one added F", "series": "Added F atoms in amorphous In–Ga–Zn oxide (In:Ga:Zn = 2:1:2), from site to site", "method": "Plane-wave PAW DFT in our DFT code, at the one k-point (¼, ¼, ¼) and at the film's own fixed lattice. r²SCAN found the structures, with the middle of a smooth cutoff at 330 eV in the searches and then at 540 eV. HSE06, DD-PBE0 and HISS are single points at those structures, at 510 eV. DD-PBE0 has 1/ε∞ = 0.265 of exact exchange, by the film's calculated ε∞, and HISS is a double range-separated hybrid. An even number of electrons was relaxed without spin, and then tested for a lower magnetic state in r²SCAN, but not in the hybrids. \"HSE06, relaxed\" is no single point, but has each structure converged again in HSE06. At each charge DFT relaxed starting structures about the site. Where a first round of those gave a form of the wanted sort, with an even number of electrons, a learned potential proposed more. The lowest form of that sort was taken, which needn't be the lowest in the cell. Where hops were searched, it then settled, step by step, into any lower minimum that it reaches with its charge kept, either over less than 0.2 eV or, if that minimum is no hop away, by a way no higher than its lowest hop. The film wasn't annealed about it. Only the ion F⁻ was searched, between the film's atoms or in the place of an O that it pushes out. The first starts lay within about 3.5 Å of the chosen O, and were followed wherever they relaxed to. A hop moves the defect by over 1.5 Å, or changes which anions are bonded to each other. It keeps its charge all the way, and in r²SCAN has a barrier back of at least 0.15 eV. Ways on which the charge leaves for a band weren't aimed at, and don't count. A move of under 2.5 Å counts only if the ion both loses a metal and gains one. Changing places with an O was hardly searched. A hop may only cross the void that it's in, and leaving that can take several times as much, so the lowest doesn't show how mobile it is. A hop's barrier is r²SCAN's highest saddle over the start, with no zero-point energy or correction for images. Where it has several, those within 0.1 eV of that one were tested too, and some lower ones, as where its prefactor is large. Its rate adds the waiting time over any of them that lengthens the wait by a quarter or more in some method. An untested one may still be the slowest. A rate is along that one way, and counts no time in any minimum but the start. A hop's end may fall further. A single hop may be undone, so these aren't the activation energies of diffusion. Climbing-image nudged elastic bands (NEBs) ran towards the likeliest neighbouring minima. A saddle was sought at each hump, and any that converged was relaxed down both sides, until saddles, or NEBs with no hump, joined the two ends, or a few rounds had run. The lowest hops found are given, with each sort of end in turn. Rates are from harmonic transition-state theory with quantum modes and no thermal expansion, times Skodje and Truhlar's tunnelling factor for a parabolic barrier. A prefactor is one saddle's rate divided by exp(−barrier/kT), so it includes the zero-point energy, which the barrier leaves out. Every method's rate has r²SCAN's prefactor, in which any other mode within 15 cm⁻¹ of zero counts as 15. The modes are the whole cell's, at the lower cutoff. Structures and charges are r²SCAN's. A way that was still unjoined after a few rounds of NEBs was dropped, unless those put it under every joined hop, in which case more were run. In, Ga and Zn count as bonded to O, F or N within 2.65, 2.35 and 2.5 Å, and to Cl within 0.35 more. Two anions are bonded within 2.1 Å, or 2.3 with Cl. A metal's count of O leaves out an added O₂. Its bond to O is broken or made if it passes that length by 0.15 Å on both sides.", "film's_making": "The film is modelled by 7 cubic, periodic and stoichiometric cells of 161 atoms, with no surface and no hydrogen of their own. A learned potential cooled each from a melt, at 10 K/ps from 1,900 to 700 K, at no pressure. 1 more of this film's cells was dropped for beginning to crystallise. r²SCAN relaxed the cells to zero pressure, though a cube keeps a shear stress of about 1 GPa, and aged them: it put a vacancy (neutral, and +2) or a proton at each O, or a hydride beside each metal atom, relaxed, undid that and relaxed again, and kept any form that was over 0.04 eV lower with no O–O or metal–metal bond. A wider search can still find lower ones. A sputtered or ALD film isn't made so, and its structure may differ.", "known_errors": "At 14 sites of seven such defects in two compositions, r²SCAN's search was repeated with about twice the starts and paths. Two, of F and Cl in an O's place, found lower starts and hadn't ended. Of the others' 14 lowest barriers, eight stayed within 0.05 eV, and six fell, by 3 to 23%, so a lower hop is often missed. Converged again in cells four times as large, in r²SCAN at the lower cutoff, 13 barriers moved by 0.06 eV (root mean square; 4% of their mean), and one of them by about 20%. Another, which moves 26 atoms, didn't converge there. At the same structures, 94 r²SCAN barriers, none of them O₂'s, differed in VASP by 0.05 eV (root mean square; 4% of their mean), and the oxide ion's by 9%. Against the RPA at the same structures, 131 barriers of F, Cl, N₂ and the oxide ion differed by 8% in r²SCAN, 4% in HSE06, 5% in DD-PBE0 and 14% in HISS (root mean squares, over their mean of 1.3 eV). These defects' prefactors weren't tested, and nor was the harmonic approximation.", "lab_check": "We know of no measured barrier or rate that is surely this defect's, so these values are unchecked.", "cell": {"atoms": "In28 Ga14 Zn28 O91", "side_Å": 12.72, "film's_density_g/cm³": 6.03}, "site": "cell 4, site 117, an O that was chosen at random, apart from its cell's others", "charges": [{"charge": "−1", "start": {"it_is": "a fluoride ion", "its_anions": [{"atom": "F", "its_metals_(and_how_many_O_each_has)": "In at 2.14 Å (5 O), In at 2.19 Å (5 O)", "Bader_charge_e": -0.8}]}, "search": "21 relaxations at neighbouring places, 35 NEBs and 44 saddles, some of which may be the same", "hops": [{"hop": "F moves to another place", "its_move_Å": 3.42, "its_metals": {"kept": "none", "lost": "In2", "gained": "In2Zn2"}, "saddles_on_the_way": 1, "film's_change": {"furthest_move": "F by 3.42 Å", "move_over_0.5_Å": "1 F and 1 O", "bonds_broken": "2 Zn–O"}, "saddle": {"its_unstable_mode_moves_most": "F", "its_anions": [{"atom": "F", "its_metals_(and_how_many_O_each_has)": "In at 2.17 Å (5 O), In at 2.35 Å (5 O), Zn at 2.41 Å (4 O)", "Bader_charge_e": -0.81}], "atoms_within_3.5_Å_of_the_moving_F_xyz": "F 0.00 0.00 0.00; In 1.99 -0.06 0.88; In -1.25 0.14 1.98; Zn -1.66 -1.15 -1.31; O -1.84 -1.54 0.62; O 0.59 1.08 -2.20; O 0.72 0.69 2.38; O 1.48 -2.29 1.12; Zn 1.25 -0.62 -2.67; Zn 1.27 2.50 -1.14; Zn -1.22 1.39 -2.51; O -2.79 0.42 -1.58; O 2.46 2.06 0.48; In -0.50 -3.09 0.94; O -0.57 -1.75 -2.82", "imaginary_wavenumber_cm⁻¹": 48}, "end": {"it_is": "a fluoride ion", "its_anions": [{"atom": "F", "its_metals_(and_how_many_O_each_has)": "Zn at 2.14 Å (4 O), In at 2.21 Å (5 O), Zn at 2.30 Å (4 O), In at 2.53 Å (5 O)", "Bader_charge_e": -0.81}]}, "end_over_the_start_eV": {"r²SCAN": 0.62, "HSE06": 0.59, "DD-PBE0": 0.58, "HISS": 0.51}, "barrier_eV": {"r²SCAN": 1.1, "HSE06": 1.12, "DD-PBE0": 1.12, "HISS": 1.15}, "barrier's_range_across_methods": {"eV": 0.04, "percent_of_their_mean": 4}, "zero-point_change_eV": 0.0, "rates": {"100 °C": {"prefactor_THz": 1.9, "log10_of_the_rate_per_second": {"r²SCAN": -2.6, "HSE06": -2.9, "DD-PBE0": -2.9, "HISS": -3.2}, "range_in_decades": 0.6}, "250 °C": {"prefactor_THz": 2.0, "log10_of_the_rate_per_second": {"r²SCAN": 1.7, "HSE06": 1.5, "DD-PBE0": 1.5, "HISS": 1.3}, "range_in_decades": 0.4}, "400 °C": {"prefactor_THz": 2.1, "log10_of_the_rate_per_second": {"r²SCAN": 4.1, "HSE06": 3.9, "DD-PBE0": 3.9, "HISS": 3.7}, "range_in_decades": 0.3}}}, {"hop": "F moves to another place", "its_move_Å": 3.06, "its_metals": {"kept": "none", "lost": "In2", "gained": "GaZn2"}, "saddles_on_the_way": 1, "film's_change": {"furthest_move": "F by 3.06 Å", "move_over_0.5_Å": "1 F, 3 O and 1 Zn", "bonds_broken": "4 Zn–O", "bonds_made": "1 In–O"}, "saddle": {"its_unstable_mode_moves_most": "Zn", "its_anions": [{"atom": "F", "its_metals_(and_how_many_O_each_has)": "Zn at 1.89 Å (3 O), Zn at 1.94 Å (3 O), Ga at 2.15 Å (4 O)", "Bader_charge_e": -0.78}], "moving_O's_metals": "Ga at 1.85 Å (4 O), Zn at 2.21 Å (5 O), In at 2.23 Å (6 O)", "atoms_within_3.5_Å_of_the_moving_O_xyz": "O 0.00 0.00 0.00; Ga -1.32 0.07 -1.28; Zn 0.76 2.07 -0.17; In -1.36 0.48 1.70; Zn 1.05 -2.19 -0.85; F -0.40 -1.73 -1.98; O -2.42 1.17 -0.12; O -0.15 2.30 1.57; O 1.61 1.85 -1.90; O 2.16 -2.31 0.76; O -0.38 -0.66 3.19; O -2.72 -1.18 -1.43; O -1.27 0.75 -2.98; In 1.43 -1.55 2.60", "imaginary_wavenumber_cm⁻¹": 50}, "end": {"it_is": "a fluoride ion", "its_anions": [{"atom": "F", "its_metals_(and_how_many_O_each_has)": "Zn at 1.91 Å (3 O), Zn at 1.95 Å (4 O), Ga at 2.27 Å (4 O)", "Bader_charge_e": -0.79}]}, "end_over_the_start_eV": {"r²SCAN": 1.34, "HSE06": 1.27, "DD-PBE0": 1.26, "HISS": 1.21}, "barrier_eV": {"r²SCAN": 1.52, "HSE06": 1.45, "DD-PBE0": 1.44, "HISS": 1.4}, "barrier's_range_across_methods": {"eV": 0.12, "percent_of_their_mean": 8}, "zero-point_change_eV": 0.04, "rates": {"100 °C": {"prefactor_THz": 3.4, "log10_of_the_rate_per_second": {"r²SCAN": -8.0, "HSE06": -7.1, "DD-PBE0": -7.0, "HISS": -6.4}, "range_in_decades": 1.6}, "250 °C": {"prefactor_THz": 4.3, "log10_of_the_rate_per_second": {"r²SCAN": -2.0, "HSE06": -1.3, "DD-PBE0": -1.3, "HISS": -0.9}, "range_in_decades": 1.1}, "400 °C": {"prefactor_THz": 4.7, "log10_of_the_rate_per_second": {"r²SCAN": 1.3, "HSE06": 1.8, "DD-PBE0": 1.9, "HISS": 2.2}, "range_in_decades": 0.9}}}], "barriers_of_the_other_hops_that_were_found,_in_r²SCAN_at_the_lower_cutoff_eV": [1.74, 1.77, 2.39], "notes": ["At the start, relaxing in HSE06 led to another structure, with a move of 0.6 Å, so that has no value."]}], "note_on_the_runs": "A run of rough relaxations has up to four, with the time of all and the steps of the longest.", "run_times": ["rough r²SCAN relaxations of a search, in our DFT code, 6 runs (162 atoms): 181 to 873 s each on 4 vCPUs (AMD EPYC, Intel Xeon).", "rough r²SCAN bands, with their saddles and descents, in our DFT code, 35 runs (162 atoms): 543 to 6,432 s each on 4 vCPUs (AMD EPYC, Intel Xeon).", "r²SCAN saddle search and single point, in our DFT code, 2 runs (162 atoms): 268 to 626 s each on 8 vCPUs (AMD EPYC, Intel Xeon).", "single points in HSE06, DD-PBE0, HISS, with the search for lower states, in our DFT code, 4 runs (162 atoms): 41 to 48 s each on one H100.", "HSE06 saddle search and single point, in our DFT code, 2 runs (162 atoms): 31 to 43 s each on one H100.", "r²SCAN relaxation and single point, in our DFT code, 2 runs (162 atoms): 473 to 505 s each on 8 vCPUs (Intel Xeon).", "HSE06 relaxation and single point, in our DFT code, 2 runs (162 atoms): 24 s each on one H100.", "the whole cell's rough r²SCAN force constants, by finite differences, in our DFT code, 3 runs (162 atoms): 193 to 213 s each on one H100."]}